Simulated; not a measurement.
{"series": "Wet etching by F⁻, with 2 further water molecules: Si–OSiH₃, with OH or F on the centre", "what_changes": "the number of F groups on the centre", "about": "These values are gathered from the members' own records, and the series may have further members that aren't given here. A pair of members is compared in the methods that have both. The methods disagree on it if two put it in opposite orders, each by more than any stated margin, and it's otherwise too close to tell if one is within that margin. Signs are counted likewise. A percentage is null where the mean size is within the margin. Agreement between methods doesn't show that they're right.", "quantities": [{"quantity": "the free-energy barrier at 25 °C, in kJ/mol, as the largest rise from the separate reactants, their complex or an intermediate", "methods_and_checks": ["Each cluster is a free molecule, whose name gives the bond that breaks after a dash, or as atoms 1 and 2 of its SMILES, and one step's rate isn't a film's etch rate. The functionals' values are def2-TZVPD single points by PySCF 2.15.1, in SMD water unless another continuum is named, on B3LYP-D4's structures, which a learned potential proposed, and with B3LYP-D4's vibrations. Any CCSD(T) is Psi4 1.11's DLPNO, with MP2's correction to the basis limit and ωB97M-V's solvation. The separate reactants are the cluster alone, and the etchant with its waters, each at 1 mol/L but for water, which is pure. Every method's barrier is along the path whose top is the lowest found by ωB97M-V, though it may start from a minimum beside that path, and every method's highest free energy is on that same path, which needn't be the lowest by the other methods. These calculations missed their check against measurements. ωB97M-V's barriers are 13 kJ/mol (17%) off on average for molecules in water, and order 49 of 53 clearly different pairs rightly, but its differences are about as far off as the measured ones are large. Against films' etch rates it's 27 kJ/mol (30%) off for Si, Ge and their compounds, and 44 (54%) too low for metals' oxides. It orders only 24 of 35 clear pairs of films rightly, and wrongly makes nitride faster than silica in dilute HF, and Ge slower than Si in H₂O₂."], "members": [{"member": "Si(OH)₃–OSiH₃", "note": "Associative.", "ωB97M-V": 44.5, "PBE0-D3(BJ)": 51.3, "r²SCAN-D4": 45.9, "LC-ωPBE-D3(BJ)": 51.3, "CCSD(T)": 42.9, "ωB97M-V in C-PCM": 49.3}, {"member": "Si(OH)₂F–OSiH₃", "note": "Associative.", "ωB97M-V": 55.0, "PBE0-D3(BJ)": 48.9, "r²SCAN-D4": 45.6, "LC-ωPBE-D3(BJ)": 56.6, "CCSD(T)": 54.5, "ωB97M-V in C-PCM": 54.9}, {"member": "Si(OH)F₂–OSiH₃", "note": "Associative.", "ωB97M-V": 74.1, "PBE0-D3(BJ)": 72.0, "r²SCAN-D4": 61.6, "LC-ωPBE-D3(BJ)": 70.0, "CCSD(T)": 86.9, "ωB97M-V in C-PCM": 78.3}, {"member": "SiF₃–OSiH₃", "note": "Associative.", "ωB97M-V": 48.9, "PBE0-D3(BJ)": 46.6, "r²SCAN-D4": 36.9, "LC-ωPBE-D3(BJ)": 43.8, "CCSD(T)": 62.2, "ωB97M-V in C-PCM": 48.6}], "agreement": {"margin": 4.0, "all methods": {"on_each_member's_sign": {"agree": 4, "disagree": 0}, "on_each_pair's_order": {"agree": 3, "disagree": 2, "too_close_to_tell": 1}}, "PBE0-D3(BJ) against ωB97M-V": {"on_each_member's_sign": {"agree": 4, "disagree": 0}, "on_each_pair's_order": {"agree": 3, "disagree": 1, "too_close_to_tell": 2}, "mean_difference": -0.925, "mean_absolute_difference_as_percent_of_the_mean_size": 7.8, "mean_absolute_difference_in_changes_between_members_as_percent_of_their_mean_size": 41.0}, "r²SCAN-D4 against ωB97M-V": {"on_each_member's_sign": {"agree": 4, "disagree": 0}, "on_each_pair's_order": {"agree": 4, "disagree": 1, "too_close_to_tell": 1}, "mean_difference": -8.12, "mean_absolute_difference_as_percent_of_the_mean_size": 15.9, "mean_absolute_difference_in_changes_between_members_as_percent_of_their_mean_size": 46.7}, "LC-ωPBE-D3(BJ) against ωB97M-V": {"on_each_member's_sign": {"agree": 4, "disagree": 0}, "on_each_pair's_order": {"agree": 5, "disagree": 1}, "mean_difference": -0.2, "mean_absolute_difference_as_percent_of_the_mean_size": 7.9, "mean_absolute_difference_in_changes_between_members_as_percent_of_their_mean_size": 43.6}, "CCSD(T) against ωB97M-V": {"on_each_member's_sign": {"agree": 4, "disagree": 0}, "on_each_pair's_order": {"agree": 5, "disagree": 1}, "mean_difference": 6.0, "mean_absolute_difference_as_percent_of_the_mean_size": 12.7, "mean_absolute_difference_in_changes_between_members_as_percent_of_their_mean_size": 61.1}, "ωB97M-V in C-PCM against ωB97M-V": {"on_each_member's_sign": {"agree": 4, "disagree": 0}, "on_each_pair's_order": {"agree": 5, "disagree": 0, "too_close_to_tell": 1}, "mean_difference": 2.15, "mean_absolute_difference_as_percent_of_the_mean_size": 4.2, "mean_absolute_difference_in_changes_between_members_as_percent_of_their_mean_size": 20.7}}}, {"quantity": "the path's highest free energy above the separate reactants at 25 °C, in kJ/mol", "methods_and_checks": ["Each cluster is a free molecule, whose name gives the bond that breaks after a dash, or as atoms 1 and 2 of its SMILES, and one step's rate isn't a film's etch rate. The functionals' values are def2-TZVPD single points by PySCF 2.15.1, in SMD water unless another continuum is named, on B3LYP-D4's structures, which a learned potential proposed, and with B3LYP-D4's vibrations. Any CCSD(T) is Psi4 1.11's DLPNO, with MP2's correction to the basis limit and ωB97M-V's solvation. The separate reactants are the cluster alone, and the etchant with its waters, each at 1 mol/L but for water, which is pure. Every method's barrier is along the path whose top is the lowest found by ωB97M-V, though it may start from a minimum beside that path, and every method's highest free energy is on that same path, which needn't be the lowest by the other methods. These calculations missed their check against measurements. ωB97M-V's barriers are 13 kJ/mol (17%) off on average for molecules in water, and order 49 of 53 clearly different pairs rightly, but its differences are about as far off as the measured ones are large. Against films' etch rates it's 27 kJ/mol (30%) off for Si, Ge and their compounds, and 44 (54%) too low for metals' oxides. It orders only 24 of 35 clear pairs of films rightly, and wrongly makes nitride faster than silica in dilute HF, and Ge slower than Si in H₂O₂."], "members": [{"member": "Si(OH)₃–OSiH₃", "ωB97M-V": 41.1, "PBE0-D3(BJ)": 44.1, "r²SCAN-D4": 32.8, "LC-ωPBE-D3(BJ)": 51.3, "CCSD(T)": 41.6, "ωB97M-V in C-PCM": 40.3}, {"member": "Si(OH)₂F–OSiH₃", "ωB97M-V": 39.4, "PBE0-D3(BJ)": 40.2, "r²SCAN-D4": 28.2, "LC-ωPBE-D3(BJ)": 50.1, "CCSD(T)": 39.7, "ωB97M-V in C-PCM": 36.7}, {"member": "Si(OH)F₂–OSiH₃", "ωB97M-V": 43.7, "PBE0-D3(BJ)": 48.8, "r²SCAN-D4": 30.1, "LC-ωPBE-D3(BJ)": 47.8, "CCSD(T)": 58.1, "ωB97M-V in C-PCM": 45.5}, {"member": "SiF₃–OSiH₃", "ωB97M-V": 24.2, "PBE0-D3(BJ)": 28.2, "r²SCAN-D4": 21.3, "LC-ωPBE-D3(BJ)": 29.5, "CCSD(T)": 27.3, "ωB97M-V in C-PCM": 28.9}], "agreement": {"margin": 4.0, "all methods": {"on_each_member's_sign": {"agree": 4, "disagree": 0}, "on_each_pair's_order": {"agree": 3, "disagree": 0, "too_close_to_tell": 3}}, "PBE0-D3(BJ) against ωB97M-V": {"on_each_member's_sign": {"agree": 4, "disagree": 0}, "on_each_pair's_order": {"agree": 4, "disagree": 0, "too_close_to_tell": 2}, "mean_difference": 3.22, "mean_absolute_difference_as_percent_of_the_mean_size": 8.7, "mean_absolute_difference_in_changes_between_members_as_percent_of_their_mean_size": 23.1}, "r²SCAN-D4 against ωB97M-V": {"on_each_member's_sign": {"agree": 4, "disagree": 0}, "on_each_pair's_order": {"agree": 3, "disagree": 0, "too_close_to_tell": 3}, "mean_difference": -9.0, "mean_absolute_difference_as_percent_of_the_mean_size": 24.3, "mean_absolute_difference_in_changes_between_members_as_percent_of_their_mean_size": 58.1}, "LC-ωPBE-D3(BJ) against ωB97M-V": {"on_each_member's_sign": {"agree": 4, "disagree": 0}, "on_each_pair's_order": {"agree": 3, "disagree": 0, "too_close_to_tell": 3}, "mean_difference": 7.57, "mean_absolute_difference_as_percent_of_the_mean_size": 20.4, "mean_absolute_difference_in_changes_between_members_as_percent_of_their_mean_size": 41.0}, "CCSD(T) against ωB97M-V": {"on_each_member's_sign": {"agree": 4, "disagree": 0}, "on_each_pair's_order": {"agree": 4, "disagree": 0, "too_close_to_tell": 2}, "mean_difference": 4.58, "mean_absolute_difference_as_percent_of_the_mean_size": 12.3, "mean_absolute_difference_in_changes_between_members_as_percent_of_their_mean_size": 74.6}, "ωB97M-V in C-PCM against ωB97M-V": {"on_each_member's_sign": {"agree": 4, "disagree": 0}, "on_each_pair's_order": {"agree": 4, "disagree": 0, "too_close_to_tell": 2}, "mean_difference": 0.75, "mean_absolute_difference_as_percent_of_the_mean_size": 6.7, "mean_absolute_difference_in_changes_between_members_as_percent_of_their_mean_size": 41.2}}}]}